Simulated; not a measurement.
{"formula": "La4Rh7P6", "space_group": "Im-3m", "property": "Bader charges", "method": {"name": "r²SCAN, with Bader's analysis of the density", "program": "our DFT code", "known_error": "In our tests on over 100 crystals, our DFT code's and VASP's mean charges of an element differed by 0.01 e in the median, and by about 0.3 e at most, in perchlorates, where our DFT code's match a calculation with all the electrons."}, "notes": ["Sites are numbered by element in the order of the structure's list, and are given only where an element's atoms differ by 0.05 e or more.", "A Bader charge is not an oxidation state: in a salt it's usually smaller, and in an alloy it also counts how the atoms share the space.", "Our own script averages the atoms' charges, and gives any maximum of the density on a bond between two like atoms of a non-metal or metalloid to those atoms.", "Electrons between the atoms, as in an electride, count as an atom's unless the density has a maximum there."], "caution": "The crystal's structure or ground state is in some doubt; see the notes after the results.", "structure": {"cell": {"a": 8.453}, "sites": [["La", "8c", 0.25, 0.25, 0.25], ["Rh", "2a", 0, 0, 0], ["Rh", "12d", 0.25, 0, 0.5], ["P", "12e", 0.3372, 0, 0]], "relaxed_in": "r²SCAN", "starting_structure": "a guess, made by putting other elements into a known structure and scaling its cell"}, "values": {"mean_charges_e": {"La": 1.59, "Rh": -0.35, "P": -0.66}, "charges_of_unlike_sites_e": {"Rh1": -0.19, "Rh2": -0.37}, "mean_basin_volumes_Å3": {"La": 18.6, "Rh": 17.2, "P": 17.9}}, "ground_state": {"method": "r²SCAN", "program": "our DFT code", "energy_above_hull_meV_per_atom": 208, "magnetic_order": "ferromagnetic", "kind_of_order_is_decided_in_this_method": false}, "notes_on_the_results": {"notes": ["The remaining notes are on the crystal's structure and ground state.", "The magnetic order is undecided, since the lowest states are too close to rank with confidence. DFT often gives a metal weak moments that the real one lacks, so this one's may not be real."]}, "run_times": {"this_property": ["Our DFT code, r²SCAN single point with Bader charges (17 atoms, 7×7×7 k-mesh, spin-polarised): 52 s on 16 vCPUs (Intel Xeon)."]}}